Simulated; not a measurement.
{"formula": "AcTeBr", "space_group": "Pnma", "property": "orbital make-up of the electronic states", "method": {"name": "r²SCAN+rVV10, with Löwdin's projections of the states", "program": "our DFT code", "known_error": "In our tests on 61 crystals, our DFT code and VASP agreed within 0.05 eV on a centre and 1 point on a share nine times in ten, but another choice of orbitals often changes a share by 10 to 60% of itself, and typically moves a centre by 0.1 eV, or by 0.3 for an early metal's d and 0.7 for a metal's p."}, "notes": ["Our DFT code projects the states on free atoms' orbitals, made orthogonal by Löwdin's method, and our own script averages over energy, so counts and shares are approximate.", "A shell's centre is the mean energy of the middle 80% of its filled states, over all its element's atoms, and its marks are the means around their 10% and 90% points. Its count includes its share of the bonds, so a formally empty shell has one too.", "Energies are from the valence-band top, and states are counted down to −12 eV, or −17 for Ac 6d, Te 5s, Te 5p and Br 4p. A shell may have gaps between its marks, so its centre is a mean and needn't be a level. Weight in a distant band can pull a mark far out, and the centre too.", "The shares of the highest filled and the lowest empty state are means over any states that are degenerate with them. Those within 0.3 eV can differ, since a flatter band nearby can outweigh that state.", "The rest of the states lies in shells that aren't named, such as most elements' outer s, or in no orbital, as between the atoms. Most metals' empty p shells aren't projected on, so their neighbours' counts and shares take in part of that weight.", "The d shell of Ac is wide enough to take in part of the neighbours' states, so its weight in the filled states can be too high.", "The f shell of Ac is empty in the free atom, so its count is mixed in from other states, and its weight in the filled states depends much on the projection.", "r²SCAN puts the empty f levels of Ac too low, so their share of the lowest empty states can be too high.", "These states are calculated without spin–orbit coupling, which would split Br 4p and Te 5p.", "The remaining notes are on the crystal's structure and ground state.", "The gap in r²SCAN+rVV10 is typically 20 to 30% too narrow, by our tests.", "With spin–orbit coupling a gap in r²SCAN+rVV10 is usually too narrow, so it needn't be nearer the real one than the gap without."], "values": {"filled_shells": {"Ac 6d": {"electrons_per_atom": 1.8, "centre_eV": null, "lower_mark_eV": null, "upper_mark_eV": -1.0}, "Ac 5f": {"electrons_per_atom": 0.4, "centre_eV": -2.7, "lower_mark_eV": -8.0, "upper_mark_eV": -0.7}, "Te 5s": {"electrons_per_atom": 1.7, "centre_eV": -9.93, "lower_mark_eV": -10.2, "upper_mark_eV": -9.6}, "Te 5p": {"electrons_per_atom": 4.5, "centre_eV": -1.41, "lower_mark_eV": -3.1, "upper_mark_eV": -0.6}, "Br 4p": {"electrons_per_atom": 5.2, "centre_eV": -3.91, "lower_mark_eV": -4.8, "upper_mark_eV": -2.2}}, "shares_within_0.3_eV_of_the_valence_band_top_percent": {"Te 5p": 76, "Br 4p": 13, "Ac 6d": 5, "Ac 5f": 3, "the rest": 3}, "shares_within_0.3_eV_of_the_conduction_band_bottom_percent": {"Ac 6d": 82, "Ac 5f": 7, "Te 5p": 2, "Br 4p": 1, "the rest": 9}, "shares_of_the_highest_filled_state_percent": {"Te 5p": 76, "Br 4p": 17, "Ac 6d": 5, "Ac 5f": 1, "the rest": 2}, "shares_of_the_lowest_empty_state_percent": {"Ac 6d": 84, "Ac 5f": 6, "Te 5p": 1, "the rest": 9}}, "structure": {"cell": {"a": 8.339, "b": 4.742, "c": 9.95}, "sites": [["Ac", "4c", 0.2483, 0.25, 0.1333], ["Te", "4c", 0.0422, 0.25, 0.8289], ["Br", "4c", 0.1346, 0.25, 0.4405]], "relaxed_in": "r²SCAN+rVV10", "starting_structure": "a guess, made by putting other elements into another crystal's structure, and relaxing or resizing it with learned potentials"}, "ground_state": {"method": "r²SCAN+rVV10", "program": "our DFT code", "energy_above_hull_meV_per_atom": 0, "magnetic_order": "none"}, "notes_on_the_results": {"notes": ["Part of Ac 6d lies far down, among the s bands, which pull its lower mark down to −12.2 eV, and can pull its centre too, which comes out at −3.68 eV, so neither is given as a value."]}, "run_times": {"this_property": ["Our DFT code, r²SCAN+rVV10 single point with density of states (12 atoms, 54 k-points, 504-point k-mesh for the density of states): 81 s on 16 vCPUs (Intel Xeon)."]}}